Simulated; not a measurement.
{"series": "Adsorption of the compounds MF3 on Si(111), with one Cl on each top Si atom", "what_changes": "the central atom M", "about": "These values are gathered from the members' own records, and the series may have further members that aren't given here. A pair of members is compared in the methods that have both. The methods disagree on it if two put it in opposite orders, each by more than any stated margin, and it's otherwise too close to tell if one is within that margin. Signs are counted likewise. A percentage is null where the mean size is within the margin. Agreement between methods doesn't show that they're right.", "quantities": [{"quantity": "adsorption energy, in eV", "methods_and_checks": ["Plane-wave PAW DFT, with one adsorbate in a periodic slab's cell. A learned potential proposed the poses, r²SCAN+rVV10 relaxed the best, and the other functionals took its lowest structure, which they relaxed again on metals and left as it was elsewhere, so another form may be lower in them. Each value is for the lowest structure found in which the adsorbate stays whole, counted from the clean slab and the free adsorbate, and is negative for binding. A member that reacted in every start, or in effect in its lowest structure, is missing. Reactions weren't searched for and no barrier was calculated, so a member with no remark on a lower product may be only metastable too. Members can also differ in their cell, as each one's coverage shows, and unlike surfaces in their slab's thickness and in how fully they're ended."], "members": [{"member": "BF3", "note": "0.9 per nm²; no bond to the surface; its class is unchecked against measurements", "r²SCAN+rVV10": -0.19, "rev-vdW-DF2": -0.14, "RPBE-D3": -0.12, "HSE06-D3": -0.14, "ωB97M-V": -0.18}, {"member": "NF3", "note": "0.9 per nm²; no bond to the surface; its class is unchecked against measurements", "r²SCAN+rVV10": -0.15, "rev-vdW-DF2": -0.11, "RPBE-D3": -0.07, "HSE06-D3": -0.09, "ωB97M-V": -0.14}, {"member": "ClF3", "note": "0.9 per nm²; no bond to the surface; the search also met a lower product of a reaction, at -9.09 eV in r²SCAN+rVV10; its class is unchecked against measurements", "r²SCAN+rVV10": -0.24, "rev-vdW-DF2": -0.2, "RPBE-D3": -0.14, "HSE06-D3": -0.18, "ωB97M-V": -0.19}], "agreement": {"margin": 0.05, "all methods": {"on_each_member's_sign": {"agree": 3, "disagree": 0}, "on_each_pair's_order": {"agree": 0, "disagree": 0, "too_close_to_tell": 3}}, "rev-vdW-DF2 against r²SCAN+rVV10": {"on_each_member's_sign": {"agree": 3, "disagree": 0}, "on_each_pair's_order": {"agree": 1, "disagree": 0, "too_close_to_tell": 2}, "mean_difference": 0.0433, "mean_absolute_difference_as_percent_of_the_mean_size": 22.4, "mean_absolute_difference_in_changes_between_members_as_percent_of_their_mean_size": 11.1}, "RPBE-D3 against r²SCAN+rVV10": {"on_each_member's_sign": {"agree": 3, "disagree": 0}, "on_each_pair's_order": {"agree": 1, "disagree": 0, "too_close_to_tell": 2}, "mean_difference": 0.0833, "mean_absolute_difference_as_percent_of_the_mean_size": 43.1, "mean_absolute_difference_in_changes_between_members_as_percent_of_their_mean_size": 33.3}, "HSE06-D3 against r²SCAN+rVV10": {"on_each_member's_sign": {"agree": 3, "disagree": 0}, "on_each_pair's_order": {"agree": 1, "disagree": 0, "too_close_to_tell": 2}, "mean_difference": 0.0567, "mean_absolute_difference_as_percent_of_the_mean_size": 29.3, "mean_absolute_difference_in_changes_between_members_as_percent_of_their_mean_size": 11.1}, "ωB97M-V against r²SCAN+rVV10": {"on_each_member's_sign": {"agree": 3, "disagree": 0}, "on_each_pair's_order": {"agree": 0, "disagree": 0, "too_close_to_tell": 3}, "mean_difference": 0.0233, "mean_absolute_difference_as_percent_of_the_mean_size": 12.1, "mean_absolute_difference_in_changes_between_members_as_percent_of_their_mean_size": 44.4}}}]}